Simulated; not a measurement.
{"property": "how strain changes a point defect's energies", "host": "monoclinic ZrO2", "formula": "ZrO2", "defect": "F on a site of O paired with an interstitial H", "symbol": "F_O–H_i", "method": "Plane-wave PAW DFT, in a supercell of 144 sites with one k-point away from Γ, Gaussian smearing of 0.01 eV and no symmetry, at 0 K and without vibrations, dispersion or spin–orbit coupling. Each charge starts from its own lowest site, structure and spin, which a search of many sites, rebonded shapes and random moves had found in r²SCAN and HSE06, without strain and with an older build. HSE06 relaxed the atoms to 0.005 eV/Å without strain, and to 0.01 at each strain of the series. DD-r²SCAN and r²SCAN each moved the atoms again, without strain. Each method has its own lattice and elastic constants, and its cutoff's middle is 510 eV in HSE06, 570 eV in DD-r²SCAN and 570 eV in r²SCAN. DD-r²SCAN is a dielectric-dependent global hybrid on r²SCAN, whose 20.6% of exact exchange is the inverse of r²SCAN's optical permittivity. Each relaxed cell was searched for lower electronic states. A strained one starts from the unstrained structure and magnetic order, so another form may come lower under strain. Dipoles come from the stress less the perfect supercell's, averaged over the defect's own symmetry. Charged formation energies have Kumagai and Oba's correction, with r²SCAN's static permittivity and its slope in the strain. Their dipoles take the band edge's own slope, in place of the program's estimated offset.", "known_error": "Against measurements, and as a share of their mean size, HSE06 missed the volumes of 12 dopants in Si, Ge, GaAs and diamond by 20% on average, the pressure shifts of 16 levels in Si, Ge, GaAs and InP by 19%, and the traceless dipoles of 6 defects in Si and diamond by 26%, with every clear sign right. Most of those levels' shifts are largely the band's own. No other host was checked, and so no oxide or nitride.", "definitions": "Strain and stress are positive in tension. The conventional cell's a lies along x and its b in the plane of x and y, and tensors are listed as xx, yy, zz, yz, xz and xy. The elastic dipole is minus the formation energy's slope in the strain, with the atoms' chemical potentials fixed. The relaxation volume is that energy's slope in the pressure, where 1 Å³ is 6.24 meV/GPa. It's the crystal's change of volume at a fixed number of sites. An atom's listed neighbours are only its nearest, and may leave out bonds that are over about a tenth longer. A charged defect's values depend on where its electrons go, and have the Fermi level tied to the valence band's top unless they name the conduction band. Where a strain splits either edge, dipoles and slopes take its mean, while the series takes the highest valence state and the lowest conduction one. Under biaxial strain the crystal is a film on the named plane with a free face, and under uniaxial stress a bar along the named direction with free sides, both by linear elasticity. The values hold only for the printed form and its copies under the host's symmetry. Any form on an unlike site or along an unlike bond wasn't strained, though it can lie close in energy and have slopes of the other sign.", "notes": ["At the charge +2: In the search this pair lay above its separated parts at every Fermi level, so it isn't bound, and would last only while they can't move.", "At a biaxial strain of -2% in HSE06, the charge 0 may have changed its form, as an atom moved 0.41 Å.", "At a biaxial strain of -1% in HSE06, the charge 0 may have changed its form, as an atom moved 0.31 Å."], "host_crystal": {"space_group": "P2_1/c", "a_b_c_Å": {"HSE06": [5.15, 5.197, 5.323], "DD-r²SCAN": [5.135, 5.199, 5.305], "r²SCAN": [5.153, 5.225, 5.33]}, "β_in_HSE06_degrees": 99.6, "volume_per_atom_Å3": {"HSE06": 11.71, "DD-r²SCAN": 11.65, "r²SCAN": 11.8}, "bulk_modulus_GPa": {"HSE06": 203, "DD-r²SCAN": 185, "r²SCAN": 176}, "elastic_constants_in_HSE06_GPa": {"C11": 344, "C12": 177, "C13": 107, "C15": 45, "C22": 393, "C23": 170, "C25": -6, "C33": 293, "C35": 1, "C44": 87, "C46": -10, "C55": 92, "C66": 130}, "band_gap_eV": {"HSE06": 5.3, "DD-r²SCAN": 6.02, "r²SCAN": 4.15}, "gap_under_pressure_meV_per_GPa": {"HSE06": -3.6, "DD-r²SCAN": 1.9, "r²SCAN": 0.8}, "dipole_to_add_per_unit_charge_for_the_conduction_band_in_HSE06_eV": [0.1, 3.7, -3.5, 0.0, -2.1, 0.0]}, "states": [{"charge": 2, "net_spin_μB": 0, "structure_in_HSE06": {"point_group_within_0.1_Å": "1", "in_words": "One H lies between the sites, with 1 O at 0.97 Å. One F has 3 Zr at 2.17 to 2.29 Å and 2 O at 2.49 to 2.55 Å, and lies on a site of O, which in the perfect crystal has 3 neighbours at a mean 2.08 Å.", "nearest_atoms_Å": ["H 0.24 0.41 1.46", "F -0.21 -0.47 -1.51", "O -0.12 1.17 1.96", "Zr 1.59 0.73 -1.25", "Zr -1.54 -2.04 -0.76", "Zr -1.04 0.27 -3.51", "O -2.48 -0.90 -2.42", "O 0.70 1.31 -3.11"]}, "Bader_charges_and_volumes_in_HSE06": "H +0.60 e and 1.7 Å³; F -0.81 e and 11.6 Å³; the perfect host's O -1.36 e and 12.7 Å³; the perfect host's Zr +2.73 e and 9.8 Å³", "elastic_dipole_eV": {"HSE06": [-0.8, 6.2, 4.1, -1.4, 1.2, 5.0], "DD-r²SCAN": [-2.7, 6.4, 0.7, -1.3, 1.6, 5.1], "r²SCAN": [-2.2, 6.3, 0.8, -1.2, 1.6, 4.9]}, "relaxation_volume_Å3": {"HSE06": 1.7, "DD-r²SCAN": -1.1, "r²SCAN": -0.7}, "relaxation_volume_with_the_Fermi_level_at_the_conduction_band_Å3": {"HSE06": 0.6, "DD-r²SCAN": -0.4, "r²SCAN": -0.5}, "slopes_of_the_formation_energy": {"meV_per_%_of_biaxial_strain": {"(0 0 1)": {"HSE06": -10, "DD-r²SCAN": -24, "r²SCAN": -26}}, "meV_per_%_of_strain_under_uniaxial_stress": {"[1 0 0]": {"HSE06": 45, "DD-r²SCAN": 65, "r²SCAN": 58}}}}, {"charge": 0, "net_spin_μB": 0, "structure_in_HSE06": {"point_group_within_0.1_Å": "1", "in_words": "One F has 1 H at 2.15 Å, 3 Zr at 2.16 to 2.31 Å and 2 O at 2.54 to 2.55 Å, and lies 0.43 Å from a site of O, which in the perfect crystal has 3 neighbours at a mean 2.08 Å. One H lies between the sites, with 2 Zr at 2.00 to 2.12 Å, 1 F at 2.15 Å, 3 O at 2.16 to 2.27 Å and 1 Zr at 2.43 Å.", "nearest_atoms_Å": ["F -0.73 -0.39 0.69", "H 0.73 0.39 -0.69", "Zr 0.82 -1.57 -0.35", "Zr 1.19 0.55 -2.75", "Zr -2.27 1.05 0.20", "O 2.56 -0.59 -1.26", "O 1.93 2.10 -1.46", "O 0.09 -1.11 -2.26", "Zr 0.33 0.59 2.48", "Zr 2.93 0.97 0.17", "O -1.38 1.65 2.05", "O -0.89 -0.89 3.18"]}, "Bader_charges_and_volumes_in_HSE06": "F -0.81 e and 10.9 Å³; H -0.51 e and 6.2 Å³", "elastic_dipole_eV": {"HSE06": [2.7, 2.0, 0.6, 3.0, -1.4, -2.1], "DD-r²SCAN": [2.5, 1.5, 0.3, 3.2, -1.0, -1.7], "r²SCAN": [2.8, 1.5, 0.7, 3.1, -1.0, -1.7]}, "relaxation_volume_Å3": {"HSE06": 1.5, "DD-r²SCAN": 1.3, "r²SCAN": 1.7}, "slopes_of_the_formation_energy": {"meV_per_%_of_biaxial_strain": {"(0 0 1)": {"HSE06": -46, "DD-r²SCAN": -40, "r²SCAN": -39}}, "meV_per_%_of_strain_under_uniaxial_stress": {"[1 0 0]": {"HSE06": -25, "DD-r²SCAN": -23, "r²SCAN": -26}}}}], "levels": [{"transition": "(+2/0)", "above_the_valence_band_eV": {"DD-r²SCAN": 4.15, "r²SCAN": 2.98}, "growth_of_its_distance_from_the_valence_band_meV_per_GPa": {"HSE06": -1, "DD-r²SCAN": 8, "r²SCAN": 8}, "growth_of_its_distance_from_the_conduction_band_meV_per_GPa": {"HSE06": -3, "DD-r²SCAN": -6, "r²SCAN": -7}}], "agreement_of_the_methods": "Each of the defect's volumes and slopes has 3 methods. Of the 8 that aren't close to zero, they differ on the sign of 2 (the volume of the charge +2 and the shift of (+2/0) from the valence band), and their range is a median 45% of the largest size. They differ on the order of the charges' volumes.", "series_in_HSE06": {"hydrostatic_pressure": {"volume_change_%": [-1.5, 0.0, 1.5], "pressure_GPa": [2.91, 0.0, -3.05], "band_gap_eV": [5.294, 5.296, 5.311], "charge_+2": {"change_in_formation_energy_meV": [9, 0, -54], "the_same_at_the_conduction_band_meV": [4, 0, -24], "mean_distance_from_H_to_its_1_nearest_O_Å": [0.973, 0.974, 0.974], "mean_distance_from_F_to_its_3_nearest_Zr_Å": [2.211, 2.22, 2.231]}, "charge_0": {"change_in_formation_energy_meV": [29, 0, -31], "mean_distance_from_F_to_its_1_nearest_H_Å": [2.127, 2.148, 2.162], "mean_distance_from_H_to_its_2_nearest_Zr_Å": [2.032, 2.06, 2.118]}, "(+2/0)_above_the_valence_band_eV": [3.8, 3.801]}, "biaxial_strain_on_(0 0 1)": {"strain_%": [-2.0, -1.0, 0.0, 1.0, 2.0], "stress_GPa": [-8.19, -4.09, 0.0, 3.97, 7.74], "volume_change_per_unit_strain": 1.05, "band_gap_eV": [5.553, 5.396, 5.296, 5.226, 5.17], "rise_of_the_valence_top_beyond_its_mean_slope_meV": [-42, -12, 0, -10, -36], "charge_+2": {"change_in_formation_energy_meV": [-34, -7, 0, -24, -74], "the_same_at_the_conduction_band_meV": [480, 193, 0, -164, -327], "mean_distance_from_H_to_its_1_nearest_O_Å": [0.977, 0.975, 0.974, 0.973, 0.972], "mean_distance_from_F_to_its_3_nearest_Zr_Å": [2.202, 2.21, 2.22, 2.23, 2.242]}, "charge_0": {"change_in_formation_energy_meV": [2, 23, 0, -50, -104], "mean_distance_from_F_to_its_1_nearest_H_Å": [2.151, 2.144, 2.148, 2.136, 2.123], "mean_distance_from_H_to_its_2_nearest_Zr_Å": [2.275, 2.204, 2.06, 2.036, 2.026]}}, "uniaxial_stress_along_[1 0 0]": {"strain_%": [-1.0, 0.0, 1.0], "stress_GPa": [-2.3, 0.0, 2.43], "volume_change_per_unit_strain": 0.47, "band_gap_eV": [5.296, 5.296, 5.285], "charge_+2": {"change_in_formation_energy_meV": [-48, 0, 36], "the_same_at_the_conduction_band_meV": [-49, 0, 14], "mean_distance_from_H_to_its_1_nearest_O_Å": [0.973, 0.974, 0.975], "mean_distance_from_F_to_its_3_nearest_Zr_Å": [2.218, 2.22, 2.222]}, "charge_0": {"change_in_formation_energy_meV": [25, 0, -26], "mean_distance_from_F_to_its_1_nearest_H_Å": [2.14, 2.148, 2.158], "mean_distance_from_H_to_its_2_nearest_Zr_Å": [2.051, 2.06, 2.058]}}}, "run_times": ["HSE06 relaxation and search for lower states of the perfect supercell, in the DFT code (144 atoms): 37 s on one H200.", "HSE06 relaxation and search for lower states, in the DFT code (145 atoms): 31 s on one H100.", "HSE06 relaxations and searches for lower states under strain of the perfect supercell, in the DFT code, 2 runs (144 atoms): 54 to 107 s each on one H100.", "HSE06 relaxations and searches for lower states under strain of the perfect supercell, in the DFT code (144 atoms): 51 s on one H200.", "HSE06 relaxations and searches for lower states under strain, in the DFT code, 2 runs (145 atoms): 191 to 202 s each on one H200.", "HSE06 relaxation and search for lower states, in the DFT code (145 atoms): 31 s on one H200.", "DD-r²SCAN relaxation and search for lower states of the perfect supercell, in the DFT code (144 atoms): 49 s on one H200.", "DD-r²SCAN relaxation and search for lower states, in the DFT code (145 atoms): 49 s on one H100.", "DD-r²SCAN relaxation and search for lower states, in the DFT code (145 atoms): 42 s on one H200.", "r²SCAN relaxation and search for lower states of the perfect supercell, in the DFT code (144 atoms): 147 s on 8 vCPUs (AMD EPYC).", "r²SCAN relaxation and search for lower states, in the DFT code, 2 runs (145 atoms): 208 to 229 s each on 8 vCPUs (AMD EPYC)."]}